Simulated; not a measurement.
{"formula": "KCePo2", "space_group": "R-3m", "property": "Bader charges", "method": {"name": "r²SCAN+rVV10, with Bader's analysis of the density", "program": "our DFT code", "known_error": "In our tests on over 100 crystals, our DFT code's and VASP's mean charges of an element differed by 0.01 e in the median, and by about 0.3 e at most, in perchlorates, where our DFT code's match a calculation with all the electrons."}, "notes": ["A Bader charge is not an oxidation state: in a salt it's usually smaller, and in an alloy it also counts how the atoms share the space.", "Our own script averages the atoms' charges, and gives any maximum of the density on a bond between two like atoms of a non-metal or metalloid to those atoms.", "The values leave out spin–orbit coupling.", "The remaining notes are on the crystal's structure and ground state.", "Nearly all the compounds of Po from which the hull is built are copies of like elements' compounds, so a missing competing phase is likelier than usual.", "r²SCAN leaves the 4f electron of trivalent Ce at the Fermi level, which can make an insulator a metal. A partly filled 4f shell has several states in r²SCAN, and a calculation can end in one that is up to 0.1 eV per atom above the lowest.", "r²SCAN+rVV10 can choose the wrong magnetic order, or give one to a crystal that really has none."], "caution": "The crystal's structure or ground state is in some doubt; see the notes after the results.", "structure": {"cell": {"a": 4.735, "c": 24.758}, "sites": [["K", "3a", 0, 0, 0], ["Ce", "3b", 0, 0, 0.5], ["Po", "6c", 0, 0, 0.2403]], "relaxed_in": "r²SCAN+rVV10", "starting_structure": "a guess, made by putting other elements into another crystal's structure, with its cell estimated from like compounds, by learned potentials and a fit to DFT's volumes"}, "values": {"mean_charges_e": {"K": 0.78, "Ce": 1.65, "Po": -1.22}, "mean_basin_volumes_Å3": {"K": 23.0, "Ce": 24.0, "Po": 56.6}}, "ground_state": {"method": "r²SCAN+rVV10", "program": "our DFT code", "energy_above_hull_meV_per_atom": 0, "magnetic_order": "antiferromagnetic", "kind_of_order_is_decided_in_this_method": false}, "notes_on_the_results": {"notes": ["The remaining notes are on the crystal's structure and ground state.", "The magnetic order is undecided, since the states that were compared may fill their orbitals differently.", "Beside the open 4f shell of trivalent Ce, the gap in r²SCAN+rVV10 usually opens at the 4f levels, and one of this size was typically a third of HSE06's in our tests."]}, "run_times": {"this_property": ["Our DFT code, r²SCAN+rVV10 single point with Bader charges (8 atoms, 128 k-points, spin-polarised): 3.4 min on 16 vCPUs (Intel Xeon)."]}}